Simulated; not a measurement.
{"series": "The slip by 1/2[1 -1 0] on (1 1 1) in fluorite-type crystals", "what_changes": "the crystal", "about": "These values are gathered from the members' own records, and the series may have further members that aren't given here. A pair of members is compared in the methods that have both. The methods disagree on it if two put it in opposite orders, each by more than any stated margin, and it's otherwise too close to tell if one is within that margin. Signs are counted likewise. A percentage is null where the mean size is within the margin. Agreement between methods doesn't show that they're right.", "quantities": [{"quantity": "the highest energy on the straight path, in mJ/m²", "methods_and_checks": ["r²SCAN relaxed a member in the DFT code, with plane waves and PAW, and any other functional is a single point on that structure, scaled to its own volume but for HSE06 and TASK. The energy of slip hasn't been checked against measurements."], "members": [{"member": "CaF2", "note": "On the straight path the crystal came apart at 0.50 of the vector, so the energy there is that of two constrained faces, and no barrier to slip.", "r2SCAN": 978.0, "HSE06": 796.0, "PBEsol": 850.0, "LDA": 1089.0}, {"member": "CoSi2", "r2SCAN": 1914.0, "PBEsol": 1857.0, "RPBE": 1605.0, "LDA": 1967.0}, {"member": "NiSi2", "note": "The free path has a cusp or a jump between two of its points, so its true top may lie between them.", "r2SCAN": 1023.0, "PBEsol": 1105.0, "RPBE": 933.0, "LDA": 1106.0}, {"member": "PtAl2", "r2SCAN": 1371.0, "PBEsol": 1312.0, "RPBE": 1202.0, "LDA": 1377.0}, {"member": "AuAl2", "r2SCAN": 1361.0, "PBEsol": 1314.0, "RPBE": 1082.0, "LDA": 1377.0}], "agreement": {"margin": 5.0, "all methods": {"on_each_member's_sign": {"agree": 5, "disagree": 0}, "on_each_pair's_order": {"agree": 9, "disagree": 0, "too_close_to_tell": 1}}, "PBEsol against r2SCAN": {"on_each_member's_sign": {"agree": 5, "disagree": 0}, "on_each_pair's_order": {"agree": 9, "disagree": 0, "too_close_to_tell": 1}, "mean_difference": -41.8, "mean_absolute_difference_as_percent_of_the_mean_size": 5.6, "mean_absolute_difference_in_changes_between_members_as_percent_of_their_mean_size": 19.5}, "LDA against r2SCAN": {"on_each_member's_sign": {"agree": 5, "disagree": 0}, "on_each_pair's_order": {"agree": 9, "disagree": 0, "too_close_to_tell": 1}, "mean_difference": 53.8, "mean_absolute_difference_as_percent_of_the_mean_size": 4.0, "mean_absolute_difference_in_changes_between_members_as_percent_of_their_mean_size": 12.5}, "RPBE against r2SCAN": {"on_each_member's_sign": {"agree": 4, "disagree": 0}, "on_each_pair's_order": {"agree": 6, "disagree": 0}, "mean_difference": -212.0, "mean_absolute_difference_as_percent_of_the_mean_size": 14.9, "mean_absolute_difference_in_changes_between_members_as_percent_of_their_mean_size": 28.6}}}, {"quantity": "the highest energy on the path that relaxes sideways, in mJ/m²", "methods_and_checks": ["r²SCAN relaxed a member in the DFT code, with plane waves and PAW, and any other functional is a single point on that structure, scaled to its own volume but for HSE06 and TASK. The energy of slip hasn't been checked against measurements."], "members": [{"member": "CoSi2", "r2SCAN": 1620.0, "PBEsol": 1419.0, "RPBE": 1318.0, "LDA": 1539.0}, {"member": "NiSi2", "note": "The free path has a cusp or a jump between two of its points, so its true top may lie between them.", "r2SCAN": 714.0, "PBEsol": 793.0, "RPBE": 654.0, "LDA": 792.0}], "agreement": {"margin": 5.0, "all methods": {"on_each_member's_sign": {"agree": 2, "disagree": 0}, "on_each_pair's_order": {"agree": 1, "disagree": 0}}, "PBEsol against r2SCAN": {"on_each_member's_sign": {"agree": 2, "disagree": 0}, "on_each_pair's_order": {"agree": 1, "disagree": 0}, "mean_difference": -61.0, "mean_absolute_difference_as_percent_of_the_mean_size": 12.0, "mean_absolute_difference_in_changes_between_members_as_percent_of_their_mean_size": 30.9}, "RPBE against r2SCAN": {"on_each_member's_sign": {"agree": 2, "disagree": 0}, "on_each_pair's_order": {"agree": 1, "disagree": 0}, "mean_difference": -181.0, "mean_absolute_difference_as_percent_of_the_mean_size": 15.5, "mean_absolute_difference_in_changes_between_members_as_percent_of_their_mean_size": 26.7}, "LDA against r2SCAN": {"on_each_member's_sign": {"agree": 2, "disagree": 0}, "on_each_pair's_order": {"agree": 1, "disagree": 0}, "mean_difference": -1.5, "mean_absolute_difference_as_percent_of_the_mean_size": 6.8, "mean_absolute_difference_in_changes_between_members_as_percent_of_their_mean_size": 17.5}}}]}